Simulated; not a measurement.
{"formula": "Na4CaSi2Te6", "space_group": "C2", "property": "band gap", "method": {"name": "HSE06, without phonons or spin–orbit coupling, but for the values that name the coupling", "program": "dft", "known_error": "In our tests on 150 semiconductors to which it gave 1 to 4 eV, HSE06 missed the measured gap by 0.3 eV on average, and was up to about 1 eV too narrow in ionic ones."}, "notes": ["HSE06's band edges were sought on its k-mesh, at points where the ground state's bands lie at or near their edges, and where its own levels pointed to a narrower gap. So a place that symmetry doesn't fix is usually taken from those bands, and is only rough.", "The change that spin–orbit coupling makes to the gap is from HSE06 made self-consistent with it.", "In our tests on 16 gaps under 4 eV, HSE06 with the coupling was 0.2 eV narrower than measured on average, and it can be 1 eV narrower in an ionic crystal.", "Coordinates of k are in the reciprocal axes of the conventional cell."], "values": {"band_gap_eV": 2.68, "gap_type": "indirect", "valence_top_at": "near k = (0.29, 1, −0.27)", "conduction_bottom_at": "near k = (0.33, 1, 0)", "least_direct_gap_eV": 2.73, "least_direct_gap_at": "near k = (0.33, 1, 0)", "band_gap_with_spin_orbit_eV": 2.49, "least_direct_gap_with_spin_orbit_eV": 2.61}, "structure": {"cell": {"a": 7.537, "b": 13.039, "c": 8.341, "beta": 107.5}, "sites": [["Na", "2a", 0, 0, 0], ["Na", "2a", 0, 0.3266, 0], ["Na", "2a", 0, 0.6615, 0], ["Na", "2b", 0, 0.1628, 0.5], ["Ca", "2b", 0, 0.4954, 0.5], ["Si", "4c", 0.0484, 0.8295, 0.6473], ["Te", "4c", 0.2343, 0.6684, 0.7419], ["Te", "4c", 0.2375, 0.8326, 0.2577], ["Te", "4c", 0.2444, 0.9868, 0.7426]], "relaxed_in": "r²SCAN+rVV10", "starting_structure": "a guess, made by putting other elements into another crystal's structure, and relaxing or resizing it with learned potentials"}, "ground_state": {"method": "r²SCAN+rVV10", "program": "dft", "energy_above_hull_meV_per_atom": 0, "band_gap_eV": 2.28, "band_gap_with_spin_orbit_eV": 2.11, "magnetic_order": "none"}, "notes_on_the_results": {"notes": ["At their nearest, the two edges' k-points lie 0.22 Å⁻¹ apart."]}, "run_times": {"this_property": ["HSE06 single point with band energies, 2 runs (13 atoms): 38 s (12 k-points, bands at 4 k-points) and 90 s (3×3×3 k-mesh, bands at 7 k-points) on 16 vCPUs (Intel Xeon).", "HSE06+SOC single point with band energies (13 atoms, 12 k-points, bands at 4 k-points): 4.0 min on 32 vCPUs (Intel Xeon).", "Together these used 2.7 vCPU-hours."]}}